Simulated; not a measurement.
{"material": "I4/mmm Mn₃Ga(112) on Cmc2₁ Mg₂PN₃(100)", "family": "metals on semiconductors and insulators", "design": {"substrate": "Mg2PN3", "film": "Mn3Ga", "fit": 1}, "method": "One abrupt interface between two stoichiometric slabs in vacuum, at 0 K, with the film strained to the substrate. Indices are on the axes of each space group's standard setting. Each crystal was relaxed beforehand in r²SCAN+rVV10 in VASP. The learned potential PET-MAD ranked its faces and endings, and with D3 chose the arrangement, and but for magnetic metals and some other magnets set the film's thinning and inner displacements and each slab's far face, which DFT holds as they are. r²SCAN+rVV10 in our DFT code (PAW, 480 eV, dipole correction) relaxed up to 6 Å on each side of the interface, and the same atoms of each slab alone, for up to three pairs of endings. The values are those of the pair with the highest work of separation less the cost of its two cuts, which is the potential's less what the bare slabs gain in DFT. Band edges are those of the unstrained bulk crystals in HSE06, plus any spin–orbit shift from r²SCAN in VASP, lined up by the atoms' potentials in each slab's middle, and followed to the interface along any field there.", "check_against_measurements": {"summary": "The barriers were compared with published measurements on 249 pairs, whatever face was measured and with a pair's two barriers related by its measured gap, and were 0.45 eV off for electrons and 0.53 for holes (root mean square), with the largest misses on wide gaps. Their differences between two substrates under one metal beat predicting none, though for electrons only narrowly without the gaps of over 5 eV, but those between two metals on one substrate didn't: they were 0.44 eV off against 0.38, though 70% of those measured at 0.2 eV or more had the right sign. The works were compared with those of 62 pairs, mostly from liquid drops on ceramics or glass and then raised by 28% (the median by which the solid metals' calculated surface energies exceed their liquids' measured surface tensions), and were 0.76 J/m² too high on average, most of all on nitrides, SiC and diamond, and their differences were worse than predicting none (1.04 against 0.54 J/m²). The dipole is unchecked. Where two metals' barriers were calculated to differ by 0.65 eV or more, the measured difference was typically a third of that, so a ranking of metals is the calculation's, and may not hold in real contacts. The 25 electron barriers that were calculated at 0.6 eV or less, with 1.5 eV or more for holes, were 0.5 eV too low on average. About a fifth of the library was added after this comparison: most of its magnets, ordered alloys and semimetals, every crystal of over 24 atoms, and those with Pr, Nd or a noble gas. Eleven electron barriers with those metals, seven of them Cr's, were then 0.77 eV off, or 0.43 without Cr on BN, which was 2.2 eV too low. Three more were stopped unfinished.", "properties": {"electron barrier": {"bar": "missed, with an error in a change of substrate of 0.63 eV, against a bar of 0.40 and 1.31 for predicting no change", "least_change_taken_as_resolved": "0.65 eV"}, "hole barrier": {"bar": "missed, with an error in a change of substrate of 0.80 eV, against a bar of 0.40 and 1.71 for predicting no change", "least_change_taken_as_resolved": "0.8 eV"}}, "failed": {"a barrier's change between two metals on one substrate": "an error of 0.44 eV, against a bar of 0.40 and 0.38 for predicting no change", "work of separation": "an error in a change of 1.04 J/m², against a bar of 0.45 and 0.54 for predicting no change"}}, "known_limit": "Against measurements of liquid metals on crystals with a gap, this method's works of separation did worse than predicting no change. They are those of ideal, clean faces, and can be many times the measured ones, above all on diamond, SiC and nitrides.", "warnings": ["r²SCAN often makes a magnetic metal's moments too large, as it may Mn₃Ga's.", "Nothing tests how far the two crystals would react in time, or whether this interface could be grown. Other faces, endings or oxygen contents can give very different values."], "substrate": {"formula": "Mg2PN3", "space_group": "Cmc2_1", "lattice_lengths_A": [9.699, 5.637, 4.687], "face": "(100)", "cells_in_the_ending": 1, "outer_planes_before_relaxing": "Mg₂N₂, P₂N₂ at 1.6 Å, Mg₂N₂ at 3.1 Å", "on_the_relaxed_bare_face": "each element's outermost atom lies at a depth of 0.0 Å for Mg, 0.1 Å for N and 1.5 Å for P", "hse06_gap_eV": 5.15, "r2scan_rvv10_gap_without_spin_orbit_coupling_eV": 4.32, "spin_orbit_coupling_included": false, "bare_ionisation_energy_eV": 4.45, "bare_electron_affinity_eV": -0.7}, "film": {"formula": "Mn3Ga", "space_group": "I4/mmm", "lattice_lengths_A": [3.802, 3.802, 7.279], "face": "(112)", "cells_in_the_ending": 1, "outer_planes_before_relaxing": "Mn₃Ga, Mn₃Ga at 2.2 Å", "on_the_relaxed_bare_face": "each element's outermost atom lies at a depth of 0.0 Å for Mn and 0.0 Å for Ga", "note": "The lattice lengths are the unstrained crystal's, and the bare levels the strained film's.", "bare_work_function_eV": 4.51}, "fit": "1 cell of Mn₃Ga(112) on 1 of Mg₂PN₃(100), with [11-1] along [001], in 26.4 Å² and 72 atoms; the film is strained by +4.8% and +3.6% in the plane and −4.6% along its normal", "values": {"electron_barrier_eV": 2.82, "hole_barrier_eV": 2.33, "work_of_separation_J_per_m2": 1.46, "shortest_distance_across_A": 2.08, "interface_dipole_eV": 2.4}, "standard_errors": {}, "definitions": {"electron_barrier_eV": "The substrate's conduction edge less the Fermi level.", "hole_barrier_eV": "The Fermi level less the substrate's valence edge.", "work_of_separation_J_per_m2": "The energy to part the interface into two relaxed slabs, with the film still strained.", "shortest_distance_across_A": "The shortest distance between an atom of the substrate and one of the film.", "interface_dipole_eV": "How far joining raises the film's levels against the substrate's, from where a common vacuum level puts them."}, "search": ["the learned potential PET-MAD, with D3's dispersion, relaxed 32 placings, and has a work of separation of 1.81 J/m² for this one", "Mg₂PN₃ ends, before relaxing and in one cell of its face, in Mg₂N₂, P₂N₂ at 1.6 Å, Mg₂N₂ at 3.1 Å", "Mn₃Ga ends, before relaxing and in one cell of its face, in Mn₃Ga, Mn₃Ga at 2.2 Å", "the potential has no spin, and was given V in place of Mn", "in the search, magnetic Mn₃Ga kept its bulk's structure throughout"], "other_endings": [], "bonding": "shortest distance across 2.08 Å (Mn–N, the film's atom first); contacts within 1.17 times their covalent radii and 0.7 Å of both atoms' shortest: Mn–N 7.6 per nm² at 2.08–2.23 Å, Ga–Mg 3.8 per nm² at 2.69 Å, Mn–Mg 7.6 per nm² at 2.69–2.83 Å", "magnetism": ["bulk Mn₃Ga is ferrimagnetic, with 3.7 µB on Mn (opposed) and 2.9 µB on Mn and 2.0 µB for each formula unit, which came lowest from 10 collinear starts in VASP's r²SCAN before it was relaxed, by 82 meV for each magnetic atom; longer and non-collinear orders weren't tried, and the real crystal's may differ", "in our DFT code's spheres, which differ from VASP's, its magnetic atoms nearest the interface have 3.5 to 3.8 µB on Mn, against 4.0 to 4.1 µB on Mn at the bare face; inside the slab they have 3.4 to 3.7 µB on Mn", "with spins started as in the bulk, the joined cell has 21.1 µB, and its parts 21.2"], "moments_of_the_structures_atoms_bohr_magnetons": [-0.0, 0.0, 0.0, 0.0, 0.0, 0.0, 0.0, -0.0, 0.0, 0.0, 0.0, 0.0, 0.0, -0.0, 0.0, 0.0, 0.0, 0.0, 0.0, 0.0, 0.0, 0.0, 0.0, 0.0, 0.0, -0.0, 0.0, 0.0, 0.0, 0.0, 0.0, 0.0, 0.0, 0.0, 0.0, 0.0, 0.0, -0.0, 0.0, 0.0, 0.0, -0.0, -0.0, 0.0, 0.05, -0.02, 0.0, 0.0, -3.88, 3.86, 3.85, -0.08, -3.61, 3.03, 3.21, -0.09, -3.69, 3.49, 3.44, -0.08, -3.79, 3.65, 3.69, -0.08, -3.72, 3.7, 3.79, -0.09, -3.49, 3.73, 3.78, -0.05], "structure": {"cell_A": [[4.687, 0.0, 0.0], [0.0, 5.637, 0.0], [0.0, 0.0, 43.2]], "symbols": "Mg Mg N N P P N N N N Mg Mg Mg Mg N N P P N N N N Mg Mg Mg Mg N N P P N N N N Mg Mg Mg Mg N N P P N N N N Mg Mg Mn Mn Mn Ga Mn Mn Mn Ga Mn Mn Mn Ga Mn Mn Mn Ga Mn Mn Mn Ga Mn Mn Mn Ga", "substrate_atoms": 48, "positions_from_the_learned_potential_A": [[2.38, 1.9, 6.55], [0.04, 3.74, 6.55], [4.47, 1.73, 6.66], [2.13, 3.91, 6.66], [2.45, 4.71, 8.02], [0.1, 0.93, 8.02], [4.11, 5.02, 8.05], [1.77, 0.61, 8.05], [2.11, 3.92, 9.41], [4.46, 1.71, 9.41], [4.68, 3.76, 9.64], [2.33, 1.88, 9.64], [2.34, 4.7, 11.31], [4.68, 0.94, 11.31], [4.45, 4.53, 11.54], [2.11, 1.11, 11.54], [2.44, 1.91, 12.9], [0.1, 3.73, 12.9], [4.11, 2.2, 12.9], [1.76, 3.44, 12.9], [2.11, 1.11, 14.26], [4.45, 4.53, 14.26], [4.68, 0.94, 14.49], [2.34, 4.7, 14.49], [2.34, 1.88, 16.16], [4.68, 3.75, 16.16], [4.45, 1.71, 16.39], [2.11, 3.93, 16.39], [2.44, 4.72, 17.75], [0.1, 0.91, 17.75], [4.11, 5.02, 17.75], [1.76, 0.62, 17.75], [2.11, 3.93, 19.11], [4.45, 1.71, 19.11], [4.68, 3.76, 19.33], [2.33, 1.88, 19.35], [2.34, 4.71, 20.98], [4.68, 0.96, 21.01], [4.45, 4.55, 21.21], [2.1, 1.11, 21.28], [2.45, 1.94, 22.63], [0.1, 3.77, 22.59], [4.11, 2.24, 22.58], [1.77, 3.47, 22.57], [2.1, 1.18, 24.01], [4.46, 4.61, 23.92], [0.04, 0.96, 24.07], [2.41, 4.79, 24.03], [3.23, 1.93, 36.65], [0.89, 3.34, 36.65], [0.89, 0.52, 36.65], [3.23, 4.75, 36.65], [1.58, 4.75, 34.58], [3.92, 0.52, 34.58], [3.92, 3.34, 34.58], [1.58, 1.93, 34.58], [4.61, 1.93, 32.52], [2.27, 3.34, 32.52], [2.27, 0.52, 32.52], [4.61, 4.75, 32.52], [2.95, 4.75, 30.46], [0.61, 0.52, 30.46], [0.61, 3.34, 30.46], [2.95, 1.93, 30.46], [1.3, 1.93, 28.4], [3.64, 3.34, 28.4], [3.64, 0.52, 28.4], [1.3, 4.75, 28.4], [4.33, 4.75, 26.33], [1.99, 0.52, 26.33], [1.99, 3.34, 26.33], [4.33, 1.93, 26.33]], "relaxed_positions_A": [[2.38, 1.9, 6.55], [0.04, 3.74, 6.55], [4.47, 1.73, 6.66], [2.13, 3.91, 6.66], [2.45, 4.71, 8.02], [0.1, 0.93, 8.02], [4.11, 5.02, 8.05], [1.77, 0.61, 8.05], [2.11, 3.92, 9.41], [4.46, 1.71, 9.41], [4.68, 3.76, 9.64], [2.33, 1.88, 9.64], [2.34, 4.7, 11.31], [4.68, 0.94, 11.31], [4.45, 4.53, 11.54], [2.11, 1.11, 11.54], [2.44, 1.91, 12.9], [0.1, 3.73, 12.9], [4.11, 2.2, 12.9], [1.76, 3.44, 12.9], [2.11, 1.11, 14.26], [4.45, 4.53, 14.26], [4.68, 0.94, 14.49], [2.34, 4.7, 14.49], [2.34, 1.88, 16.16], [4.68, 3.75, 16.16], [4.45, 1.71, 16.39], [2.11, 3.93, 16.39], [2.44, 4.72, 17.75], [0.1, 0.91, 17.75], [4.11, 5.02, 17.75], [1.76, 0.62, 17.75], [2.11, 3.93, 19.11], [4.45, 1.71, 19.11], [4.68, 3.76, 19.33], [2.33, 1.88, 19.34], [2.33, 4.7, 21.01], [4.67, 0.95, 21.02], [4.45, 4.54, 21.23], [2.11, 1.11, 21.25], [2.44, 1.89, 22.62], [0.1, 3.75, 22.6], [4.1, 2.23, 22.61], [1.75, 3.43, 22.6], [2.12, 1.06, 23.97], [4.46, 4.61, 23.95], [-0.0, 1.04, 24.19], [2.33, 4.65, 24.13], [3.63, 1.96, 37.3], [1.29, 3.37, 37.3], [1.29, 0.55, 37.3], [3.63, 4.78, 37.3], [1.98, 4.78, 35.24], [4.32, 0.55, 35.24], [4.32, 3.37, 35.24], [1.98, 1.96, 35.24], [5.01, 1.96, 33.18], [2.66, 3.37, 33.18], [2.66, 0.55, 33.18], [5.01, 4.78, 33.18], [3.29, 4.78, 30.97], [0.95, 0.55, 30.99], [0.96, 3.37, 30.99], [3.31, 1.96, 30.97], [1.58, 1.96, 28.78], [3.94, 3.39, 28.78], [3.92, 0.53, 28.72], [1.6, 4.84, 28.8], [4.53, 4.56, 26.03], [2.22, 0.76, 26.18], [2.17, 3.48, 26.7], [4.58, 1.99, 26.7]], "largest_force_eV_per_A": 0.078}, "run_times": ["structure search with the learned potential PET-MAD and D3 (72 atoms): 148 s on 16 vCPUs (AMD EPYC).", "r²SCAN+rVV10 potentials and edges of a bulk crystal in our DFT code (12 atoms): 14 s on 16 vCPUs (Intel Xeon).", "HSE06 band edges of a bulk crystal in our DFT code (12 atoms): 14 s on 16 vCPUs (AMD EPYC).", "r²SCAN+rVV10 relaxation of a slab in our DFT code, 3 runs (24 to 72 atoms): 59 to 1,152 s each on 16 vCPUs (AMD EPYC, Intel Xeon).", "r²SCAN+rVV10 single point of a slab in our DFT code, 3 runs (24 to 72 atoms): 47 to 507 s each on 16 vCPUs (Intel Xeon)."]}